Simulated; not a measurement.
{"property": "migration barrier, by several methods", "host": "KI", "host_structure": "rock-salt", "defect": "vacancy of I", "charge": 1, "unpaired_electrons": 0, "definition": "One hop of an atom of I into the fully charged vacancy, over the shortest distance between two sites of that element (in r²SCAN's perfect crystal, 5.02 Å), counted from the lower of its two ends. It had one elastic band, and no other path or form was sought, so it needn't be the barrier to long-range diffusion. That charge needn't be the stable one.", "in_every_method": "The structures are r²SCAN's, in fixed supercells on the host's r²SCAN lattice, and the other methods' values are at those. A method shares the doubts of those that it builds on. There is no zero-point, thermal or spin–orbit term, and the two functionals have no added dispersion term. The supercells have no spin polarisation. A charged cell has a uniform background, and no correction, which would nearly cancel in a barrier.", "check_against_measurements": "The measured barriers were in cubic halides, LiH, MgO and SrTiO₃, and all but one were under 1 eV, so they say little of other oxides, nitrides or higher charges, whose errors may be several times as large.", "methods": [{"method": "r²SCAN", "program": "dft", "how": "Plane-wave PAW DFT at 520 eV, in 216 sites. The structures were relaxed with Γ alone, and the value is from single points with one mean-value k-point.", "known_error": "It missed 18 measured barriers of vacancies in simple salts and oxides by 0.10 eV on average (at worst 0.34 too low).", "barrier_eV": 0.67, "energies_of_the_band's_images_as_relaxed_eV": [0.0, 0.11, 0.46, 0.67, 0.46, 0.11, 0.0]}, {"method": "HSE06", "program": "dft", "how": "r²SCAN's value, plus the change from r²SCAN to HSE06 in self-consistent single points, in 64 sites at 520 eV with one mean-value k-point.", "known_error": "It missed 18 measured barriers of vacancies in simple salts and oxides by 0.12 eV on average (at worst 0.38 too low).", "barrier_eV": 0.62}, {"method": "RPA+ on r²SCAN's orbitals", "program": "dft", "how": "r²SCAN's value, plus the change from r²SCAN to exact exchange with random-phase correlation and a local short-range correction, evaluated once on r²SCAN's orbitals. That is for the whole cell of 64 sites at 500 eV, without the cores' correlation, at the one k-point (½, ½, 0).", "known_error": "It missed 18 measured barriers of vacancies in simple salts and oxides by 0.09 eV on average (at worst 0.33 too low). Another k-point moved its change by up to 0.24 eV in a test with a small gap, and by 0.03 or less in four others.", "barrier_eV": 0.7, "each_run_with_its_scf": ["16.8 minutes on 32 vCPUs, with 18 GiB", "20.1 minutes on 32 vCPUs, with 18 GiB"]}, {"method": "RPA+ on HSE06's orbitals", "program": "dft", "how": "HSE06's value, plus the change from HSE06 to exact exchange with random-phase correlation and a local short-range correction, evaluated once on HSE06's orbitals. That is for the whole cell of 64 sites at 500 eV, without the cores' correlation, at the one k-point (½, ½, 0).", "known_error": "It missed 18 measured barriers of vacancies in simple salts and oxides by 0.09 eV on average (at worst 0.34 too low). Other k-points moved its change by up to 0.05 eV in five hops in Si and Ge.", "barrier_eV": 0.7, "each_run_with_its_scf": ["24.9 minutes on 32 vCPUs, with 26 GiB", "20.8 minutes on 32 vCPUs, with 26 GiB"]}, {"method": "CCSD(T) embedded in RPA+", "program": "dft", "how": "The value in RPA+ on HSE06's orbitals, plus the change when coupled cluster with singles, doubles and perturbative triples replaces it for 64 electrons on and around 1 I and 7 K, in the same cell and at the same k-point. It keeps about 8 to 11 virtual natural orbitals for each occupied one, with an MP2 correction for more. The rest of the crystal stays in RPA+.", "known_error": "It missed 18 measured barriers of vacancies in simple salts and oxides by 0.09 eV on average (at worst 0.34 too low). A larger region or more virtual orbitals moved it by up to 0.03 eV in five simple closed-shell hops.", "barrier_eV": 0.69, "each_run_with_its_scf_and_rpa": ["80.7 minutes on 60 vCPUs, with 78 GiB", "31.6 minutes on 60 vCPUs, with 76 GiB"]}], "warnings_in_those_runs": {"datasets_by_core": "the datasets of I don't use the default core.", "correlation_precision": "With these settings, the correlated method runs partly below double precision."}, "structures": {"about": "r²SCAN's places in the smaller cell, in Å, of the atoms near the change, at the minimum and then at the saddle, where like atoms are paired by nearness. A star marks CCSD(T)'s region.", "unit_cell_ang": [[7.1, 0.0, 0.0], [0.0, 7.1, 0.0], [0.0, 0.0, 7.1]], "supercell_ang": [[14.2, 0.0, 0.0], [0.0, 14.2, 0.0], [0.0, 0.0, 14.2]], "atoms": ["I* 0.00 0.00 0.00 → -1.72 0.08 1.72", "K* -3.49 0.00 -0.25 → -3.98 0.00 -0.55", "K* 0.25 0.00 3.49 → 0.56 0.00 3.99", "K* 0.07 3.56 -0.07 → -0.14 3.54 0.14", "K* 0.07 -3.56 -0.07 → -0.12 -3.59 0.12", "K* 0.08 0.00 -3.61 → -0.01 0.00 -3.57", "K* 3.61 0.00 -0.08 → 3.57 0.00 0.01", "K* -3.49 3.74 3.49 → -3.29 3.55 3.29"]}, "run_times": ["r²SCAN relaxation of the crystal, in the DFT code (8 atoms): 14 s on 16 vCPUs (AMD EPYC).", "r²SCAN relaxation, in the DFT code, 4 runs (63 to 215 atoms): 24 to 164 s each on 16 vCPUs (AMD EPYC).", "r²SCAN elastic band, in the DFT code, 2 runs (63 to 215 atoms): 108 to 599 s each on 32 vCPUs (AMD EPYC).", "r²SCAN single point, in the DFT code, 4 runs (63 to 215 atoms): 14 to 231 s each on 16 vCPUs (AMD EPYC).", "HSE06 single point, in the DFT code, 2 runs (63 atoms): 110 to 114 s each on 16 vCPUs (AMD EPYC).", "RPA+ single point on r²SCAN's orbitals, in the DFT code, 2 runs (63 atoms): 1,010 to 1,210 s each on 32 vCPUs (AMD EPYC).", "RPA+ single point on HSE06's orbitals, in the DFT code, 2 runs (63 atoms): 1,251 to 1,498 s each on 32 vCPUs (AMD EPYC).", "CCSD(T) within RPA+ single point on HSE06's orbitals, in the DFT code, 2 runs (63 atoms): 1,896 to 4,846 s each on 60 vCPUs (AMD EPYC, Intel Xeon)."]}